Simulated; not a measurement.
{"film": "amorphous InGaZnO₄ of low density (5.53 g/cm³)", "defect": "an added H₂ molecule", "series": "H₂ molecules in amorphous InGaZnO₄ of low density (5.53 g/cm³), from site to site", "method": "Plane-wave PAW DFT in our DFT code, at the one k-point (¼, ¼, ¼) and at the film's own fixed lattice. r²SCAN found the structures, with the middle of a smooth cutoff at 330 eV in the searches and then at 540 eV. HSE06, DD-PBE0 and HISS are single points at those structures, at 510 eV. DD-PBE0 has 1/ε∞ = 0.292 of exact exchange, by the film's calculated ε∞, and HISS is a double range-separated hybrid. An even number of electrons was relaxed without spin, and then tested for a lower magnetic state in r²SCAN, but in the hybrids only at saddles with a narrow gap. \"HSE06, relaxed\" is no single point, but has each structure converged again in HSE06. At each charge DFT relaxed starting structures about the site, and for a full shell that stayed there a learned potential proposed more. The lowest form at the site was taken, which needn't be the lowest in the cell. Where hops were searched, it then settled, step by step, into any lower minimum that it reaches with its electrons kept, either over less than 0.2 eV or, if that minimum is no hop away, by a way no higher than its lowest hop. Values are for the settled form unless they say otherwise. Only intact H₂ was searched, and a split pair may lie lower. Its turning is treated as a harmonic vibration, which is crude in a wide void. A hop moves an O or H by over 1.5 Å to another site, or changes what an H is bonded to. It keeps any trapped electrons at every minimum and saddle on its way, and in r²SCAN has a barrier back of at least 0.15 eV. Its barrier is r²SCAN's highest saddle over the start, with no zero-point energy or correction for images. Where it has several, those within 0.1 eV of that one were tested too, and some lower ones, as where its prefactor is large. Its rate adds the waiting time over any of them that lengthens the wait by a quarter or more in some method. An untested one may still be the slowest. A rate is along that one way, and counts no time in any minimum but the start. A hop's end may fall further. A single hop may be undone, so these aren't the activation energies of diffusion. Climbing-image nudged elastic bands (NEBs) ran towards the likeliest neighbouring minima. A saddle was sought at each hump, and any that converged was relaxed down both sides, until saddles, or NEBs with no hump, joined the two ends, or a few rounds had run. The lowest hops found are given, with each sort of end in turn. Rates are from harmonic transition-state theory with quantum modes and no thermal expansion, times Skodje and Truhlar's tunnelling factor for a parabolic barrier. A prefactor is one saddle's rate divided by exp(−barrier/kT), so it includes the zero-point energy, which the barrier leaves out. Every method's rate has r²SCAN's prefactor, in which any other mode within 15 cm⁻¹ of zero counts as 15. The modes are the whole cell's, at the lower cutoff. Structures and charges are r²SCAN's. In, Ga and Zn count as bonded to O within 2.65, 2.35 and 2.5 Å, and to H within 2.45, 2.2 and 2.25. A bond to O is broken or made if it passes that by 0.15 Å on both sides. Coordinates are in Å from the O, the vacant site, the H or the middle of two H.", "film's_making": "The film is modelled by 8 cubic, periodic and stoichiometric cells of 168 atoms, with no surface and no hydrogen of their own. A learned potential cooled each from a melt, at 10 K/ps from 1,900 to 700 K, in a swollen box that it then released, which left it less dense, with wider voids. r²SCAN relaxed the cells to zero pressure, though a cube keeps a shear stress of about 1 GPa, and aged them: it put a vacancy (neutral, and +2) or a proton at each O, or a hydride beside each metal atom, relaxed, undid that and relaxed again, and kept any form that was over 0.04 eV lower with no O–O or metal–metal bond. A wider search can still find lower ones. A sputtered or ALD film isn't made so, and its structure may differ.", "known_errors": "At 34 sites r²SCAN's search was repeated with twice the effort and another seed. Of their 50 lowest barriers, 37 stayed within 0.05 eV. The rest moved by a median of 24%, and three several-fold, mostly as the defect began in another form. At the full cutoff and with opposite finite differences, 12 hops' r²SCAN prefactors moved by 0.08 of a decade (root mean square; 20%), but the harmonic approximation itself wasn't tested. Converged again in cells eight times as large, in r²SCAN at the lower cutoff, 61 barriers moved by 0.10 eV (root mean square; 12% of their mean), and most where the defect rearranges the film widely. Nine more had saddles whose filled level lay over r²SCAN's conduction edge or within 0.3 eV of it, and at least four of those ionised. Even with their electrons kept at the defect, the nine fell by 25% on average (17% in HSE06 at those structures), and two by over 75%. At the same structures, 31 r²SCAN barriers differed in VASP by 0.05 eV (root mean square; 6%). Against the RPA at the same structures, 36 barriers of defects with H were on average 12% lower in r²SCAN, and 7 to 8% in HSE06 and DD-PBE0, while HISS's scattered by 12%. For 24 of bare vacancies, the root mean square difference was 5% in HSE06 and DD-PBE0, 10% in r²SCAN and 14% in HISS.", "lab_check": "We found no measured barrier or rate that is known to be this defect's, so these values are unchecked. Models of films' anneals and transistors' drift that were built on like calculations have missed their tests against measurements.", "cell": {"atoms": "In24 Ga24 Zn24 O96", "side_Å": 13.19, "film's_density_g/cm³": 5.53}, "site": "cell 8, site 126, an O that was chosen beside its cell's widest void", "charges": [{"charge": "0", "start": {"hydrogen_is": "H₂", "hydrogen": [{"nearest_O_Å": 2.48, "other_H_Å": 0.748, "Bader_charge_e": -0.04}, {"nearest_O_Å": 2.542, "other_H_Å": 0.748, "Bader_charge_e": 0.03}]}, "search": "33 relaxations at neighbouring places, 30 NEBs and 33 saddles", "hops": [{"hop": "H₂ moves to another place", "saddles_on_the_way": 1, "H_moves_Å": [2.93, 2.88], "film's_change": {"furthest_move": "O by 0.06 Å"}, "saddle": {"its_unstable_mode_moves_most": "H", "hydrogen": [{"nearest_O_Å": 2.053, "other_H_Å": 0.746, "Bader_charge_e": -0.02}, {"nearest_O_Å": 2.139, "other_H_Å": 0.746, "Bader_charge_e": 0.0}], "atoms_within_3.5_Å_of_the_moving_H_xyz": "H 0.00 0.00 0.00; H -0.39 0.50 -0.39; O 0.10 -1.83 1.10; O 2.16 0.73 0.96; Zn 1.40 -0.79 2.05; O -1.69 1.35 -1.73; Ga -0.87 -2.89 -0.07; Ga 2.00 2.37 0.18; O 1.06 2.62 -1.38; O -2.29 -2.09 -0.94; Zn -0.81 3.10 -1.25; In -0.95 0.25 -3.31", "imaginary_wavenumber_cm⁻¹": 259}, "end": {"hydrogen_is": "H₂", "hydrogen": [{"nearest_O_Å": 2.349, "other_H_Å": 0.749, "Bader_charge_e": 0.04}, {"nearest_O_Å": 2.354, "other_H_Å": 0.749, "Bader_charge_e": -0.05}]}, "end_over_the_start_eV": {"r²SCAN": 0.1, "HSE06": 0.09, "DD-PBE0": 0.09, "HISS": 0.07, "HSE06, relaxed": 0.09}, "barrier_eV": {"r²SCAN": 0.31, "HSE06": 0.3, "DD-PBE0": 0.3, "HISS": 0.3, "HSE06, relaxed": 0.3}, "barrier's_range_across_methods": {"eV": 0.01, "percent_of_their_mean": 5}, "repeats": [{"method": "Exact exchange with RPA correlation in our DFT code, on r²SCAN's orbitals, with a screening cutoff of 200 eV and at the same k-point and structures. The program warns of so coarse a mesh, but in one InGaZnO₄ cell a 2×2×2 one moved a level and two barriers by under 0.01 eV (about 1% of a barrier).", "barrier_eV": 0.31}], "zero-point_change_eV": 0.02, "rates": {"100 °C": {"prefactor_THz": 1.3, "log10_of_the_rate_per_second": {"r²SCAN": 7.9, "HSE06": 8.0, "DD-PBE0": 8.1, "HISS": 8.0, "HSE06, relaxed": 8.0}, "range_in_decades": 0.2, "H's_rate_over_D's": 1.3}, "250 °C": {"prefactor_THz": 1.4, "log10_of_the_rate_per_second": {"r²SCAN": 9.1, "HSE06": 9.2, "DD-PBE0": 9.3, "HISS": 9.2, "HSE06, relaxed": 9.2}, "range_in_decades": 0.1, "H's_rate_over_D's": 1.4}, "400 °C": {"prefactor_THz": 1.5, "log10_of_the_rate_per_second": {"r²SCAN": 9.8, "HSE06": 9.9, "DD-PBE0": 9.9, "HISS": 9.9, "HSE06, relaxed": 9.9}, "range_in_decades": 0.1, "H's_rate_over_D's": 1.4}}}, {"hop": "H₂ moves to another place", "saddles_on_the_way": 2, "H_moves_Å": [6.54, 6.12], "film's_change": {"furthest_move": "O by 0.09 Å"}, "saddle": {"its_unstable_mode_moves_most": "H", "hydrogen": [{"nearest_O_Å": 2.421, "other_H_Å": 0.748, "Bader_charge_e": -0.08}, {"nearest_O_Å": 1.923, "other_H_Å": 0.748, "Bader_charge_e": 0.05}], "atoms_within_3.5_Å_of_the_moving_H_xyz": "H 0.00 0.00 0.00; H 0.42 -0.38 0.49; O -1.58 1.47 -1.09; O -0.41 1.91 1.48; Ga -1.01 0.16 -2.23; O -0.94 -1.58 -1.66; O 0.80 0.42 -2.42; O 1.37 -1.12 1.98; Ga 0.77 -2.24 -1.71; In -0.54 3.08 -0.20; In -2.07 0.83 2.22; O 2.39 -1.80 -0.99; In 2.81 0.18 -1.67; Zn 1.68 0.48 2.88; Zn -1.65 -2.95 -0.36; Zn -0.18 -1.98 2.77", "imaginary_wavenumber_cm⁻¹": 208}, "end": {"hydrogen_is": "H₂", "hydrogen": [{"nearest_O_Å": 2.236, "other_H_Å": 0.756, "Bader_charge_e": 0.04}, {"nearest_O_Å": 2.389, "other_H_Å": 0.756, "Bader_charge_e": -0.05}]}, "end_over_the_start_eV": {"r²SCAN": 0.11, "HSE06": 0.1, "DD-PBE0": 0.09, "HISS": 0.05, "HSE06, relaxed": 0.1}, "barrier_eV": {"r²SCAN": 0.49, "HSE06": 0.45, "DD-PBE0": 0.43, "HISS": 0.37, "HSE06, relaxed": 0.45}, "barrier's_range_across_methods": {"eV": 0.11, "percent_of_their_mean": 26}, "zero-point_change_eV": 0.06, "other_saddles_that_slow_it": [{"over_r²SCAN's_highest_eV": {"r²SCAN": -0.01, "HSE06": 0.05, "DD-PBE0": 0.06, "HISS": 0.12}, "imaginary_wavenumber_cm⁻¹": 170, "zero-point_change_eV": 0.04, "prefactor_THz": {"100 °C": 0.27, "250 °C": 0.32, "400 °C": 0.34}}], "rates": {"100 °C": {"prefactor_THz": 0.35, "log10_of_the_rate_per_second": {"r²SCAN": 4.6, "HSE06": 4.6, "DD-PBE0": 4.8, "HISS": 4.8, "HSE06, relaxed": 4.6}, "range_in_decades": 0.2, "H's_rate_over_D's": 1.2}, "250 °C": {"prefactor_THz": 0.46, "log10_of_the_rate_per_second": {"r²SCAN": 6.6, "HSE06": 6.6, "DD-PBE0": 6.7, "HISS": 6.7, "HSE06, relaxed": 6.6}, "range_in_decades": 0.2, "H's_rate_over_D's": 1.3}, "400 °C": {"prefactor_THz": 0.51, "log10_of_the_rate_per_second": {"r²SCAN": 7.7, "HSE06": 7.7, "DD-PBE0": 7.8, "HISS": 7.8, "HSE06, relaxed": 7.7}, "range_in_decades": 0.1, "H's_rate_over_D's": 1.3}}, "notes": ["Its rates, and H's over D's (in r²SCAN), count the other saddle given too, while the barrier and the prefactor beside them are those of r²SCAN's highest alone. A height over it is from single points at both saddles, as the search left them, with spin tested only at a narrow gap. Relaxed HSE06 takes HSE06's."]}, {"hop": "from H₂ to one H on metal and a hydroxyl", "saddles_on_the_way": 1, "H_moves_Å": [1.67, 1.85], "film's_change": {"furthest_move": "Zn by 1.07 Å", "move_over_0.5_Å": "3 Zn, 4 O and 1 Ga", "bonds_broken": "2 Zn–O", "bonds_made": "1 Zn–O"}, "saddle": {"its_unstable_mode_moves_most": "H", "hydrogen": [{"nearest_O_Å": 2.199, "its_metals": "Zn at 1.86 Å (4 O)", "other_H_Å": 1.009, "Bader_charge_e": -0.4}, {"nearest_O_Å": 1.242, "next_O_Å": 2.94, "between_those_O_Å": 3.37, "nearest_O's_metals": "Ga at 1.90 Å (4 O), Zn at 1.94 Å (4 O), Zn at 2.25 Å (4 O)", "other_H_Å": 1.009, "Bader_charge_e": 0.4}], "atoms_within_3.5_Å_of_the_moving_H_xyz": "H 0.00 0.00 0.00; H 0.07 0.86 0.53; O 0.29 -1.17 -0.28; Zn 1.69 0.07 0.95; Zn -0.48 -2.01 1.28; Ga -0.64 -2.45 -1.33; O 2.67 1.21 -0.29; O -2.46 -1.46 1.05; O -1.14 1.65 -2.68; O 1.68 0.19 2.90; O -2.12 -1.68 -2.08", "imaginary_wavenumber_cm⁻¹": 1087}, "end": {"hydrogen_is": "one H on metal and a hydroxyl", "hydrogen": [{"nearest_O_Å": 2.535, "its_metals": "Zn at 1.59 Å (2 O), Zn at 1.82 Å (4 O)", "other_H_Å": 2.386, "Bader_charge_e": -0.41}, {"nearest_O_Å": 0.967, "next_O_Å": 2.51, "between_those_O_Å": 3.44, "nearest_O's_metals": "Ga at 1.92 Å (4 O), Zn at 2.04 Å (4 O)", "other_H_Å": 2.386, "Bader_charge_e": 0.58}]}, "end_over_the_start_eV": {"r²SCAN": -0.08, "HSE06": -0.07, "DD-PBE0": -0.06, "HISS": 0.0, "HSE06, relaxed": -0.07}, "barrier_eV": {"r²SCAN": 0.93, "HSE06": 0.93, "DD-PBE0": 0.94, "HISS": 1.01, "HSE06, relaxed": 0.92}, "barrier's_range_across_methods": {"eV": 0.09, "percent_of_their_mean": 9}, "zero-point_change_eV": -0.02, "rates": {"100 °C": {"prefactor_THz": 19.0, "log10_of_the_rate_per_second": {"r²SCAN": 0.7, "HSE06": 0.7, "DD-PBE0": 0.6, "HISS": -0.4, "HSE06, relaxed": 0.8}, "range_in_decades": 1.2, "H's_rate_over_D's": 3.8}, "250 °C": {"prefactor_THz": 7.4, "log10_of_the_rate_per_second": {"r²SCAN": 3.9, "HSE06": 3.9, "DD-PBE0": 3.8, "HISS": 3.1, "HSE06, relaxed": 4.0}, "range_in_decades": 0.9, "H's_rate_over_D's": 2.8}, "400 °C": {"prefactor_THz": 4.5, "log10_of_the_rate_per_second": {"r²SCAN": 5.7, "HSE06": 5.7, "DD-PBE0": 5.6, "HISS": 5.1, "HSE06, relaxed": 5.7}, "range_in_decades": 0.7, "H's_rate_over_D's": 2.4}}}]}], "note_on_the_runs": "A run of rough relaxations has up to four, with the time of all and the steps of the longest.", "run_times": ["rough r²SCAN relaxations of a search, in our DFT code, 9 runs (170 atoms): 179 to 610 s each on 8 vCPUs (AMD EPYC).", "rough r²SCAN bands, with their saddles and descents, in our DFT code, 30 runs (170 atoms): 120 to 2,596 s each on 8 vCPUs (AMD EPYC).", "r²SCAN saddle search and single point, in our DFT code, 3 runs (170 atoms): 282 to 358 s each on 8 vCPUs (AMD EPYC).", "single points in HSE06, DD-PBE0, HISS, with the search for lower states, in our DFT code, 6 runs (170 atoms): 39 to 54 s each on one H200.", "HSE06 saddle search and single point, in our DFT code, 3 runs (170 atoms): 29 to 35 s each on one H200.", "r²SCAN relaxation and single point, in our DFT code, 3 runs (170 atoms): 231 to 442 s each on 8 vCPUs (AMD EPYC).", "HSE06 relaxation and single point, in our DFT code, 3 runs (170 atoms): 21 to 30 s each on one H200.", "the whole cell's rough r²SCAN force constants, by finite differences, in our DFT code, 4 runs (170 atoms): 182 to 193 s each on one H200.", "single point with r²SCAN, then the RPA, in our DFT code, 2 runs (170 atoms): 99 to 104 s each on one H200.", "the whole cell's rough r²SCAN force constants, by finite differences, in our DFT code (170 atoms): 213 s on one H100.", "single points in r²SCAN, HSE06, DD-PBE0, HISS, with the search for lower states, in our DFT code, 2 runs (170 atoms): 41 to 59 s each on one H100."]}